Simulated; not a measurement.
{"formula": "Y2Ni4In3", "space_group": "Cmce", "property": "Bader charges", "method": {"name": "r²SCAN, with Bader's analysis of the density", "program": "our DFT code", "known_error": "In our tests on over 100 crystals, our DFT code's and VASP's mean charges of an element differed by 0.01 e in the median, and by about 0.3 e at most, in perchlorates, where our DFT code's match a calculation with all the electrons."}, "notes": ["Sites are numbered by element in the order of the structure's list, and are given only where an element's atoms differ by 0.05 e or more.", "A Bader charge is not an oxidation state: in a salt it's usually smaller, and in an alloy it also counts how the atoms share the space.", "Our own script averages the atoms' charges, and gives any maximum of the density on a bond between two like atoms of a non-metal or metalloid to those atoms.", "Electrons between the atoms, as in an electride, count as an atom's unless the density has a maximum there."], "values": {"mean_charges_e": {"Y": 1.6, "Ni": -0.72, "In": -0.11}, "charges_of_unlike_sites_e": {"In1": -0.25, "In2": -0.03}, "mean_basin_volumes_Å3": {"Y": 16.0, "Ni": 16.7, "In": 21.0}}, "structure": {"cell": {"a": 5.798, "b": 16.595, "c": 6.727}, "sites": [["Y", "8f", 0, 0.1016, 0.4174], ["Ni", "8e", 0.25, 0.4197, 0.25], ["Ni", "8f", 0, 0.1573, 0.0071], ["In", "4a", 0, 0, 0], ["In", "8e", 0.25, 0.2591, 0.25]], "relaxed_in": "r²SCAN", "starting_structure": "a guess, made by putting other elements into a known structure and scaling its cell"}, "ground_state": {"method": "r²SCAN", "program": "our DFT code", "energy_above_hull_meV_per_atom": 87, "magnetic_order": "none"}, "run_times": {"this_property": ["Our DFT code, r²SCAN single point with Bader charges (18 atoms, 270 k-points): 44 s on 16 vCPUs (Intel Xeon)."]}}